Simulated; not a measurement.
{"material": "P2₁/m HfSe₃(001) on C2/c YNbO₄(010)", "family": "junctions of semiconductors and insulators", "design": {"substrate": "YNbO4", "film": "HfSe3", "fit": 1}, "method": "One abrupt interface between two stoichiometric slabs in vacuum, at 0 K, with the film strained to the substrate. Indices are on the axes of each space group's standard setting. Each crystal was relaxed beforehand in r²SCAN+rVV10 in VASP. The learned potential PET-MAD ranked its faces and endings, and with D3 chose the arrangement, and but for magnetic metals and some other magnets set the film's thinning and inner displacements and each slab's far face, which DFT holds as they are. r²SCAN+rVV10 in our DFT code (PAW, 480 eV, dipole correction) relaxed up to 6 Å on each side of the interface, and the same atoms of each slab alone, for up to three pairs of endings. The values are those of the pair with the highest work of separation less the cost of its two cuts, which is the potential's less what the bare slabs gain in DFT. Band edges are those of the unstrained bulk crystals in HSE06, plus any spin–orbit shift from r²SCAN in VASP, lined up by the atoms' potentials in each slab's middle, and followed to the interface along any field there.", "check_against_measurements": {"summary": "The valence offsets were compared with published measurements on 103 pairs, whatever face was measured, and the conduction offsets on 40, many of them derived from measured gaps. They were 0.91 and 0.93 eV off (root mean square). Half of the valence offsets were within 0.38 eV, but 19 missed by over 1 eV, and the worst by 3.9 eV. Sorted afterwards, those with a face that is said to be made neutral by a partly filled plane, or with a warning of a field, did no better than predicting no change, and those with a gap of over 6 eV were about 1.2 eV off. The work and the dipole are unchecked. About a fifth of the library was added after this comparison: most of its magnets, ordered alloys and semimetals, every crystal of over 24 atoms, and those with Pr, Nd or a noble gas.", "properties": {"valence offset": {"bar": "missed, with a mean error in a change of 0.92 eV, against a bar of 0.35 and 1.76 for predicting no change", "least_change_taken_as_resolved": "0.95 eV"}, "conduction offset": {"bar": "missed, with a mean error in a change of 0.70 eV, against a bar of 0.35 and 1.42 for predicting no change", "least_change_taken_as_resolved": "0.95 eV"}}}, "known_limit": "Our DFT code often warns that a k-mesh, which is shifted off Γ, lacks the crystal's symmetry. For 107 bulk crystals with that warning, the HSE06 gaps were within 0.1 eV of VASP's. Its effect on the slabs is untested.", "warnings": ["Nothing tests how far the two crystals would react in time, or whether this interface could be grown. Other faces, endings or oxygen contents can give very different values."], "substrate": {"formula": "YNbO4", "space_group": "C2/c", "lattice_lengths_A": [7.042, 10.927, 5.073], "face": "(010)", "cells_in_the_ending": 1, "outer_planes_before_relaxing": "O₂, YNb at 1.0 Å, O₂ at 2.0 Å, O₂ at 2.7 Å", "on_the_relaxed_bare_face": "each element's outermost atom lies at a depth of 0.0 Å for O, 1.0 Å for Y and 1.1 Å for Nb", "hse06_gap_eV": 5.18, "r2scan_rvv10_gap_without_spin_orbit_coupling_eV": 4.1, "spin_orbit_coupling_included": true, "bare_ionisation_energy_eV": 8.47, "bare_electron_affinity_eV": 3.29}, "film": {"formula": "HfSe3", "space_group": "P2_1/m", "lattice_lengths_A": [5.377, 3.723, 9.495], "face": "(001)", "cells_in_the_ending": 1, "outer_planes_before_relaxing": "Se₂, Hf at 1.6 Å, Se at 2.6 Å", "on_the_relaxed_bare_face": "each element's outermost atom lies at a depth of 0.0 Å for Se and 1.6 Å for Hf", "note": "The lattice lengths are the unstrained crystal's, and the bare levels the strained film's.", "hse06_gap_eV": 0.83, "r2scan_rvv10_gap_without_spin_orbit_coupling_eV": 0.45, "spin_orbit_coupling_included": true, "bare_ionisation_energy_eV": 5.67, "bare_electron_affinity_eV": 4.84}, "fit": "4 cells of HfSe₃(001) on 3 of YNbO₄(010), with [010] along [102], in 80.2 Å² and 240 atoms; the film is strained by +2.9% and −2.7% in the plane and +0.2% along its normal", "values": {"valence_offset_eV": 2.52, "conduction_offset_eV": -1.83, "work_of_separation_J_per_m2": 0.35, "shortest_distance_across_A": 3.15, "interface_dipole_eV": -0.28, "alignment": "straddling (type I), with the lower conduction edge in HfSe₃ and the higher valence edge in HfSe₃"}, "standard_errors": {}, "definitions": {"valence_offset_eV": "The film's valence edge less the substrate's.", "conduction_offset_eV": "The film's conduction edge less the substrate's.", "work_of_separation_J_per_m2": "The energy to part the interface into two relaxed slabs, with the film still strained.", "shortest_distance_across_A": "The shortest distance between an atom of the substrate and one of the film.", "interface_dipole_eV": "How far joining raises the film's levels against the substrate's, from where a common vacuum level puts them."}, "search": ["the learned potential PET-MAD, with D3's dispersion, relaxed 32 placings, and has a work of separation of 0.40 J/m² for this one", "YNbO₄ ends, before relaxing and in one cell of its face, in O₂, YNb at 1.0 Å, O₂ at 2.0 Å, O₂ at 2.7 Å", "HfSe₃ ends, before relaxing and in one cell of its face, in Se₂, Hf at 1.6 Å, Se at 2.6 Å"], "other_endings": [], "bonding": "shortest distance across 3.15 Å (Se–O, the film's atom first); contacts within 1.17 times their covalent radii and 0.7 Å of both atoms' shortest: none", "structure": {"cell_A": [[5.474, 5.27, 0.0], [-9.745, 5.27, 0.0], [0.0, 0.0, 61.44]], "symbols": "O O Y Nb O O O O Nb Y O O O O Y Nb O O O O Nb Y O O O O Y Nb O O O O Nb Y O O O O Y Nb O O O O Nb Y O O O O Y Nb O O O O Nb Y O O O O Y Nb O O O O Nb Y O O O O Y Nb O O O O Nb Y O O O O Y Nb O O O O Nb Y O O O O Y Nb O O O O Nb Y O O O O Y Nb O O O O Nb Y O O O O Y Nb O O O O Nb Y O O O O Y Nb O O O O Nb Y O O Se Se Hf Se Se Hf Se Se Se Se Hf Se Se Hf Se Se Se Se Hf Se Se Hf Se Se Se Se Hf Se Se Hf Se Se Se Se Hf Se Se Hf Se Se Se Se Hf Se Se Hf Se Se Se Se Hf Se Se Hf Se Se Se Se Hf Se Se Hf Se Se Se Se Hf Se Se Hf Se Se Se Se Hf Se Se Hf Se Se Se Se Hf Se Se Hf Se Se Se Se Hf Se Se Hf Se Se", "substrate_atoms": 144, "positions_from_the_learned_potential_A": [[-4.92, 4.18, 6.51], [-1.88, 6.37, 6.51], [-3.2, 7.91, 7.5], [-5.94, 5.27, 7.56], [-7.16, 4.0, 8.38], [0.36, 6.53, 8.39], [-2.23, 6.58, 9.19], [-4.17, 9.23, 9.2], [-3.4, 5.27, 9.97], [-0.66, 7.91, 10.22], [-4.61, 6.11, 11.09], [-7.27, 4.43, 11.09], [-2.01, 7.06, 11.98], [-4.4, 8.75, 11.98], [-5.94, 5.27, 12.88], [-3.2, 7.9, 13.12], [-4.36, 6.61, 13.94], [-2.04, 9.2, 13.94], [-4.98, 3.93, 14.63], [-1.83, 6.61, 14.63], [-0.67, 7.9, 15.45], [-3.4, 5.27, 15.69], [-1.86, 8.75, 16.59], [0.53, 7.06, 16.59], [-4.75, 4.43, 17.44], [-2.06, 6.11, 17.44], [-3.2, 7.9, 18.34], [-5.94, 5.27, 18.58], [-7.1, 3.97, 19.4], [0.29, 6.57, 19.4], [-2.24, 6.57, 20.1], [-4.16, 9.24, 20.1], [-3.4, 5.27, 20.92], [-0.67, 7.9, 21.16], [-4.6, 6.11, 22.06], [-7.28, 4.43, 22.06], [-2.0, 7.06, 22.94], [-4.41, 8.75, 22.94], [-5.94, 5.27, 23.81], [-3.2, 7.9, 24.06], [-4.38, 6.6, 24.84], [-2.02, 9.21, 24.84], [-4.91, 3.91, 25.64], [-1.9, 6.62, 25.64], [-0.66, 7.9, 26.43], [-3.4, 5.27, 26.57], [-1.68, 8.98, 27.5], [0.35, 6.83, 27.51], [-4.52, 9.45, 6.51], [-6.95, 6.37, 6.51], [1.47, 2.64, 7.5], [4.21, 5.27, 7.56], [2.98, 4.0, 8.38], [-4.71, 6.53, 8.39], [-7.3, 6.58, 9.19], [0.5, 3.96, 9.2], [-8.48, 5.27, 9.97], [-5.74, 7.91, 10.22], [0.06, 0.84, 11.09], [2.88, 4.43, 11.09], [-7.08, 7.06, 11.98], [0.27, 3.48, 11.98], [4.21, 5.27, 12.88], [1.47, 2.64, 13.12], [0.31, 1.34, 13.94], [2.63, 3.93, 13.94], [-4.58, 9.2, 14.63], [-6.9, 6.61, 14.63], [-5.74, 7.9, 15.45], [-8.48, 5.27, 15.69], [2.81, 3.48, 16.59], [-4.54, 7.06, 16.59], [-4.34, 9.7, 17.44], [-7.13, 6.11, 17.44], [1.47, 2.64, 18.34], [4.21, 5.27, 18.58], [3.05, 3.97, 19.4], [-4.78, 6.57, 19.4], [-7.32, 6.57, 20.1], [0.51, 3.97, 20.1], [-8.48, 5.27, 20.92], [-5.74, 7.9, 21.16], [0.07, 0.84, 22.06], [2.86, 4.43, 22.06], [-7.07, 7.06, 22.94], [0.26, 3.48, 22.94], [4.21, 5.27, 23.81], [1.47, 2.64, 24.06], [0.29, 1.33, 24.84], [2.65, 3.93, 24.84], [-4.5, 9.18, 25.64], [-6.97, 6.62, 25.64], [-5.74, 7.9, 26.43], [-8.48, 5.27, 26.55], [3.01, 3.72, 27.5], [-4.74, 6.82, 27.51], [0.15, 4.18, 6.51], [3.19, 6.37, 6.51], [-3.6, 2.64, 7.5], [-0.87, 5.27, 7.56], [-2.09, 4.0, 8.38], [-0.04, 1.26, 8.39], [2.84, 6.58, 9.19], [-4.57, 3.96, 9.2], [1.67, 5.27, 9.97], [-1.07, 2.64, 10.22], [0.46, 6.11, 11.09], [-2.2, 4.43, 11.09], [-2.41, 1.79, 11.98], [-4.8, 3.48, 11.98], [-0.87, 5.27, 12.88], [-3.6, 2.64, 13.12], [0.71, 6.61, 13.94], [-2.44, 3.93, 13.94], [0.09, 3.93, 14.63], [-2.23, 1.34, 14.63], [-1.07, 2.64, 15.45], [1.67, 5.27, 15.69], [-2.26, 3.48, 16.59], [0.13, 1.79, 16.59], [0.33, 4.43, 17.44], [3.01, 6.11, 17.44], [-3.6, 2.64, 18.34], [-0.87, 5.27, 18.58], [-2.03, 3.97, 19.4], [-0.11, 1.3, 19.4], [2.83, 6.57, 20.1], [-4.56, 3.97, 20.1], [1.67, 5.27, 20.92], [-1.07, 2.64, 21.16], [0.48, 6.11, 22.06], [-2.21, 4.43, 22.06], [-2.4, 1.79, 22.94], [-4.81, 3.48, 22.94], [-0.87, 5.27, 23.81], [-3.6, 2.64, 24.06], [0.69, 6.6, 24.84], [-2.42, 3.93, 24.85], [0.17, 3.91, 25.64], [-2.3, 1.36, 25.64], [-1.07, 2.64, 26.43], [1.67, 5.27, 26.57], [-2.07, 3.71, 27.52], [-0.05, 1.57, 27.5], [-1.91, 9.23, 54.93], [0.51, 0.96, 54.93], [3.78, 5.75, 53.35], [-4.21, 9.04, 52.32], [-0.32, 1.79, 51.39], [-8.31, 5.09, 50.37], [4.69, 4.58, 48.77], [-3.36, 8.23, 48.77], [-0.36, 1.7, 45.5], [-8.41, 5.35, 45.51], [4.59, 4.84, 43.9], [-3.4, 8.13, 42.89], [0.48, 0.89, 41.95], [-7.51, 4.18, 40.94], [-4.25, 8.95, 39.34], [3.69, 6.01, 39.34], [0.44, 0.8, 36.07], [-7.61, 4.45, 36.08], [-4.35, 9.2, 34.47], [3.65, 5.92, 33.46], [-8.45, 5.25, 32.53], [-0.47, 1.98, 31.49], [-3.43, 8.1, 30.03], [4.49, 5.07, 29.98], [1.59, 5.28, 54.93], [-0.26, 7.55, 54.93], [-2.46, 7.07, 53.35], [-0.7, 5.09, 52.32], [-1.09, 8.38, 51.39], [0.66, 6.41, 50.37], [-1.55, 5.9, 48.77], [0.15, 4.28, 48.77], [-1.13, 8.29, 45.5], [0.57, 6.67, 45.51], [-1.65, 6.15, 43.9], [0.1, 4.18, 42.89], [-0.28, 7.47, 41.95], [1.47, 5.5, 40.94], [-0.75, 4.99, 39.34], [-2.56, 7.33, 39.34], [-0.32, 7.38, 36.07], [1.37, 5.76, 36.08], [-0.85, 5.25, 34.47], [-2.59, 7.22, 33.46], [0.53, 6.56, 32.5], [-1.22, 8.52, 31.49], [0.16, 4.15, 29.83], [-1.86, 6.37, 29.82], [-4.65, 6.59, 54.93], [3.24, 3.6, 54.93], [1.05, 3.12, 53.35], [-6.95, 6.41, 52.32], [2.42, 4.43, 51.39], [-5.58, 7.72, 50.37], [1.96, 1.95, 48.77], [-6.1, 5.6, 48.77], [2.38, 4.34, 45.5], [-5.67, 7.99, 45.51], [1.86, 2.2, 43.9], [-6.14, 5.5, 42.89], [3.22, 3.52, 41.95], [-4.77, 6.82, 40.94], [-6.99, 6.31, 39.34], [0.95, 3.37, 39.34], [3.18, 3.43, 36.07], [-4.87, 7.08, 36.08], [-7.09, 6.57, 34.47], [0.9, 3.28, 33.46], [-5.72, 7.88, 32.53], [2.28, 4.6, 31.5], [-6.19, 5.44, 30.0], [1.73, 2.41, 30.01], [-1.15, 2.64, 54.93], [-3.0, 4.91, 54.93], [-5.19, 4.43, 53.35], [-3.44, 2.45, 52.32], [-3.82, 5.75, 51.39], [-2.07, 3.77, 50.37], [-4.29, 3.26, 48.77], [-2.59, 1.64, 48.77], [-3.86, 5.65, 45.5], [-2.17, 4.03, 45.51], [-4.38, 3.52, 43.9], [-2.63, 1.54, 42.89], [-3.02, 4.84, 41.95], [-1.27, 2.87, 40.94], [-3.48, 2.36, 39.34], [-5.29, 4.69, 39.34], [-3.06, 4.75, 36.07], [-1.37, 3.13, 36.08], [-3.58, 2.61, 34.47], [-5.34, 4.57, 33.46], [-2.22, 3.94, 32.5], [-3.97, 5.9, 31.51], [-2.64, 1.46, 29.84], [-4.52, 3.79, 29.83]], "relaxed_positions_A": [[-4.92, 4.18, 6.51], [-1.88, 6.37, 6.51], [-3.2, 7.91, 7.5], [-5.94, 5.27, 7.56], [-7.16, 4.0, 8.38], [0.36, 6.53, 8.39], [-2.23, 6.58, 9.19], [-4.17, 9.23, 9.2], [-3.4, 5.27, 9.97], [-0.66, 7.91, 10.22], [-4.61, 6.11, 11.09], [-7.27, 4.43, 11.09], [-2.01, 7.06, 11.98], [-4.4, 8.75, 11.98], [-5.94, 5.27, 12.88], [-3.2, 7.9, 13.12], [-4.36, 6.61, 13.94], [-2.04, 9.2, 13.94], [-4.98, 3.93, 14.63], [-1.83, 6.61, 14.63], [-0.67, 7.9, 15.45], [-3.4, 5.27, 15.69], [-1.86, 8.75, 16.59], [0.53, 7.06, 16.59], [-4.75, 4.43, 17.44], [-2.06, 6.11, 17.44], [-3.2, 7.9, 18.34], [-5.94, 5.27, 18.58], [-7.1, 3.97, 19.4], [0.29, 6.57, 19.4], [-2.24, 6.57, 20.1], [-4.16, 9.24, 20.1], [-3.4, 5.27, 20.92], [-0.67, 7.9, 21.16], [-4.6, 6.11, 22.06], [-7.28, 4.43, 22.06], [-2.0, 7.05, 22.92], [-4.4, 8.76, 22.92], [-5.94, 5.27, 23.81], [-3.2, 7.9, 24.05], [-4.39, 6.6, 24.83], [-2.02, 9.21, 24.82], [-4.9, 3.91, 25.63], [-1.91, 6.63, 25.62], [-0.66, 7.9, 26.42], [-3.4, 5.27, 26.56], [-1.69, 8.97, 27.49], [0.34, 6.83, 27.49], [-4.52, 9.45, 6.51], [-6.95, 6.37, 6.51], [1.47, 2.64, 7.5], [4.21, 5.27, 7.56], [2.98, 4.0, 8.38], [-4.71, 6.53, 8.39], [-7.3, 6.58, 9.19], [0.5, 3.96, 9.2], [-8.48, 5.27, 9.97], [-5.74, 7.91, 10.22], [0.06, 0.84, 11.09], [2.88, 4.43, 11.09], [-7.08, 7.06, 11.98], [0.27, 3.48, 11.98], [4.21, 5.27, 12.88], [1.47, 2.64, 13.12], [0.31, 1.34, 13.94], [2.63, 3.93, 13.94], [-4.58, 9.2, 14.63], [-6.9, 6.61, 14.63], [-5.74, 7.9, 15.45], [-8.48, 5.27, 15.69], [2.81, 3.48, 16.59], [-4.54, 7.06, 16.59], [-4.34, 9.7, 17.44], [-7.13, 6.11, 17.44], [1.47, 2.64, 18.34], [4.21, 5.27, 18.58], [3.05, 3.97, 19.4], [-4.78, 6.57, 19.4], [-7.32, 6.57, 20.1], [0.51, 3.97, 20.1], [-8.48, 5.27, 20.92], [-5.74, 7.9, 21.16], [0.07, 0.84, 22.06], [2.86, 4.43, 22.06], [-7.08, 7.05, 22.92], [0.27, 3.49, 22.92], [4.2, 5.27, 23.81], [1.47, 2.64, 24.05], [0.28, 1.33, 24.82], [2.66, 3.94, 24.83], [-4.5, 9.18, 25.62], [-6.98, 6.63, 25.62], [-5.74, 7.9, 26.41], [-8.48, 5.27, 26.54], [3.0, 3.72, 27.49], [-4.74, 6.82, 27.49], [0.15, 4.18, 6.51], [3.19, 6.37, 6.51], [-3.6, 2.64, 7.5], [-0.87, 5.27, 7.56], [-2.09, 4.0, 8.38], [-0.04, 1.26, 8.39], [2.84, 6.58, 9.19], [-4.57, 3.96, 9.2], [1.67, 5.27, 9.97], [-1.07, 2.64, 10.22], [0.46, 6.11, 11.09], [-2.2, 4.43, 11.09], [-2.41, 1.79, 11.98], [-4.8, 3.48, 11.98], [-0.87, 5.27, 12.88], [-3.6, 2.64, 13.12], [0.71, 6.61, 13.94], [-2.44, 3.93, 13.94], [0.09, 3.93, 14.63], [-2.23, 1.34, 14.63], [-1.07, 2.64, 15.45], [1.67, 5.27, 15.69], [-2.26, 3.48, 16.59], [0.13, 1.79, 16.59], [0.33, 4.43, 17.44], [3.01, 6.11, 17.44], [-3.6, 2.64, 18.34], [-0.87, 5.27, 18.58], [-2.03, 3.97, 19.4], [-0.11, 1.3, 19.4], [2.83, 6.57, 20.1], [-4.56, 3.97, 20.1], [1.67, 5.27, 20.92], [-1.07, 2.64, 21.16], [0.48, 6.11, 22.06], [-2.21, 4.43, 22.06], [-2.41, 1.78, 22.93], [-4.8, 3.49, 22.93], [-0.87, 5.27, 23.81], [-3.6, 2.64, 24.06], [0.68, 6.6, 24.83], [-2.42, 3.94, 24.83], [0.17, 3.91, 25.62], [-2.31, 1.36, 25.63], [-1.07, 2.64, 26.42], [1.67, 5.27, 26.56], [-2.07, 3.71, 27.49], [-0.04, 1.56, 27.48], [-1.92, 9.23, 55.0], [0.5, 0.96, 55.0], [3.78, 5.75, 53.42], [-4.21, 9.04, 52.39], [-0.32, 1.8, 51.46], [-8.32, 5.09, 50.44], [4.69, 4.58, 48.84], [-3.36, 8.23, 48.84], [-0.36, 1.7, 45.57], [-8.41, 5.35, 45.58], [4.59, 4.84, 43.97], [-3.4, 8.13, 42.96], [0.48, 0.89, 42.02], [-7.51, 4.19, 41.01], [-4.25, 8.95, 39.41], [3.68, 6.01, 39.41], [0.44, 0.8, 36.14], [-7.61, 4.45, 36.15], [-4.35, 9.2, 34.54], [3.65, 5.92, 33.53], [-8.46, 5.25, 32.6], [-0.47, 1.98, 31.57], [-3.43, 8.09, 30.07], [4.49, 5.08, 30.03], [1.59, 5.28, 55.0], [-0.26, 7.55, 55.0], [-2.46, 7.07, 53.42], [-0.71, 5.09, 52.39], [-1.09, 8.38, 51.46], [0.66, 6.41, 50.44], [-1.55, 5.9, 48.84], [0.14, 4.28, 48.84], [-1.13, 8.29, 45.57], [0.56, 6.67, 45.58], [-1.65, 6.16, 43.97], [0.1, 4.18, 42.96], [-0.28, 7.48, 42.02], [1.46, 5.5, 41.01], [-0.75, 5.0, 39.41], [-2.56, 7.33, 39.41], [-0.33, 7.39, 36.14], [1.37, 5.77, 36.15], [-0.85, 5.25, 34.54], [-2.6, 7.22, 33.54], [0.52, 6.57, 32.58], [-1.22, 8.53, 31.58], [0.14, 4.14, 29.91], [-1.84, 6.37, 29.91], [-4.65, 6.6, 55.0], [3.24, 3.6, 55.0], [1.04, 3.12, 53.42], [-6.95, 6.41, 52.39], [2.41, 4.43, 51.46], [-5.58, 7.73, 50.44], [1.95, 1.95, 48.84], [-6.1, 5.6, 48.84], [2.37, 4.34, 45.57], [-5.68, 7.99, 45.58], [1.85, 2.2, 43.97], [-6.14, 5.5, 42.96], [3.22, 3.53, 42.02], [-4.78, 6.82, 41.01], [-6.99, 6.31, 39.41], [0.94, 3.38, 39.41], [3.18, 3.43, 36.14], [-4.87, 7.08, 36.15], [-7.09, 6.57, 34.54], [0.9, 3.28, 33.53], [-5.72, 7.89, 32.6], [2.28, 4.6, 31.58], [-6.19, 5.43, 30.04], [1.73, 2.42, 30.06], [-1.15, 2.65, 55.0], [-3.0, 4.92, 55.0], [-5.2, 4.44, 53.42], [-3.44, 2.46, 52.39], [-3.83, 5.75, 51.46], [-2.08, 3.77, 50.44], [-4.29, 3.27, 48.84], [-2.59, 1.65, 48.84], [-3.87, 5.66, 45.57], [-2.17, 4.04, 45.58], [-4.39, 3.52, 43.97], [-2.64, 1.55, 42.96], [-3.02, 4.84, 42.02], [-1.27, 2.87, 41.01], [-3.49, 2.36, 39.41], [-5.3, 4.69, 39.41], [-3.07, 4.75, 36.14], [-1.37, 3.13, 36.15], [-3.59, 2.62, 34.54], [-5.34, 4.58, 33.53], [-2.22, 3.94, 32.58], [-3.98, 5.91, 31.58], [-2.65, 1.46, 29.92], [-4.52, 3.78, 29.91]], "largest_force_eV_per_A": 0.06}, "run_times": ["structure search with the learned potential PET-MAD and D3 (240 atoms): 381 s on 16 vCPUs (AMD EPYC).", "r²SCAN+rVV10 potentials and edges of a bulk crystal in our DFT code, 2 runs (8 to 12 atoms): 5 to 6 s each on 16 vCPUs (AMD EPYC).", "HSE06 band edges of a bulk crystal in our DFT code, 2 runs (8 to 12 atoms): 15 to 24 s each on 16 vCPUs (AMD EPYC, Intel Xeon).", "r²SCAN+rVV10 relaxation of a slab in our DFT code, 3 runs (96 to 240 atoms): 54 to 862 s each on 16 vCPUs (AMD EPYC, Intel Xeon).", "r²SCAN+rVV10 single point of a slab in our DFT code, 3 runs (96 to 240 atoms): 39 to 742 s each on 16 vCPUs (AMD EPYC)."]}